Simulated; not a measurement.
{"formula": "RbNbSi3O9", "space_group": "P-6c2", "property": "effective masses", "method": {"name": "r²SCAN without spin–orbit coupling or phonons, as the bare bands' conductivity masses, averaged over each edge's carriers at 300 K", "program": "The DFT code and BoltzTraP2 26.3.1"}, "notes": ["A carrier's mass is the harmonic mean over directions.", "The distance to the next band is the least at one k-point, among the states within 0.1 eV of the edge.", "Values are capped at 50 mₑ. A heavier mass is only rough, and the interpolation's noise can make it far too light.", "The remaining notes are on the crystal's structure and ground state.", "In a wide-gap oxide of Ti, V, Nb, Ta, Mo or W, the gap in r²SCAN is typically 0 to 15% below the measured edge of absorption, by our tests."], "caution": "Some of these results are doubtful; see the notes after them.", "values": {"electron_mass_mₑ": 3.4, "electron_masses_by_direction_mₑ": {"in the ab plane": "over 50", "along c": 1.2}, "electron_density_of_states_mass_mₑ": 12, "effective_density_of_conduction_states_at_300_K_per_cm3": 1.1e+21, "conduction_bottom_at": "Γ", "distance_to_the_next_conduction_band_eV": 0.0, "hole_mass_mₑ": 2.5, "hole_masses_by_direction_mₑ": {"in the ab plane": 7.9, "along c": 1.1}, "hole_density_of_states_mass_mₑ": 6.4, "effective_density_of_valence_states_at_300_K_per_cm3": 4e+20, "valence_top_at": "M", "distance_to_the_next_valence_band_eV": 0.03}, "structure": {"cell": {"a": 6.863, "c": 9.859}, "sites": [["Rb", "2a", 0, 0, 0], ["Nb", "2c", "1/3", "2/3", 0], ["Si", "6k", 0.4588, 0.0528, 0.25], ["O", "6k", 0.4196, 0.2694, 0.25], ["O", "12l", 0.094, 0.4372, 0.1157]], "relaxed_in": "r²SCAN", "starting_structure": "a guess, made by putting other elements into another crystal's structure, and relaxing or resizing it with learned potentials"}, "ground_state": {"method": "r²SCAN", "program": "dft", "energy_above_hull_meV_per_atom": 0, "magnetic_order": "none"}, "notes_on_the_results": {"notes": ["The conduction band comes within 0.02 eV of its bottom at M too.", "Electrons, whose edge lies at Γ: 62 mₑ in the ab plane and 1.18 along c, with a harmonic mean of 3.41. Their band comes within 0.02 eV of that edge at M, where the gap counts as direct. Their density-of-states mass, with all bands and valleys, is 12.1 mₑ. At the edge's own wavevector, the next band lies 0.03 eV higher. Among the states within 0.1 eV of the edge, that vertical distance falls to zero."], "on_the_method": {"known_error": "We have no test on bands as narrow as its electrons', whose masses depend strongly on the functional, and whose real carriers often hop as small polarons, while in our tests the holes' masses of nine semiconductors were 13% off HSE06's."}}, "run_times": {"this_property": ["r²SCAN single point with band energies, 5 runs (28 atoms, 48 k-points): from 16 s (bands at 21 k-points) to 1.9 min (bands at 320 k-points) on 16 vCPUs, summing to 4.4 min.", "BoltzTraP2, band interpolation and Boltzmann transport (28 atoms, 11 bands, 217 irreducible k-points): 6 s on 4 vCPUs (AMD EPYC).", "Together these used 71 vCPU-minutes."]}}